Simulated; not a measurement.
{"material": "amorphous Si₁₇Se₈₃", "family": "chalcogenide glasses", "design": {"Ge": 0, "As": 0, "Sb": 0, "Si": 17, "Ga": 0, "chalcogens": {"Se": 100}}, "nominal_atomic_percent": {"Si": 17, "Se": 83.0}, "method": "One small cell of this glass, which a learned potential quenched from the melt. r²SCAN-D3 in the DFT code relaxed the atoms without spin, in a cell whose volume the potential had set, and HSE06 was run on the result. A gap lies between a cell's highest filled and lowest empty levels at Γ. The gap without tail states leaves about four orbitals per hundred atoms out of each band. The formation energy is from the elements' crystals, with no correction. The quench is many orders of magnitude faster than any real melt's, and the glass has no hydrogen or pores, so a deposited film may be denser or lighter. This composition may crystallise or unmix when it is really melted. In tests r²SCAN-D3 lowered the potential's resting cells by 20 to 75 meV/atom, so the potential's structures are approximate.", "check_against_measurements": "None of these values has been checked against measurements.", "atoms_in_the_cell": {"Se": 67, "Si": 14}, "shows_crystalline_order": false, "formation_energy_ev_per_atom": -0.176, "r2scan_gap_ev": 1.433, "r2scan_gap_without_tail_states_ev": 1.922, "hse06_gap_ev": 2.109, "hse06_gap_without_tail_states_ev": 2.585, "relaxation": {"converged": true, "steps": 39, "energy_change_ev": -3.329, "largest_force_left_ev_per_angstrom": 0.058}, "structure_from_the_learned_potential": {"cubic_cell_side_angstrom": 13.798, "positions_angstrom": {"Se": [[10.076, 3.147, 1.994], [12.15, 4.94, 13.001], [6.587, 3.828, 4.777], [10.937, 9.111, 4.949], [7.714, 9.268, 3.604], [12.674, 12.015, 5.95], [3.423, 11.101, 9.089], [12.599, 1.056, 3.807], [8.921, 5.344, 9.78], [13.141, 8.788, 8.372], [4.491, 1.55, 5.771], [4.732, 8.415, 5.602], [10.751, 1.261, 7.466], [2.146, 5.408, 9.926], [0.305, 0.164, 9.145], [1.891, 1.899, 9.384], [13.041, 11.112, 2.263], [13.796, 2.701, 0.947], [8.927, 11.879, 6.596], [12.698, 6.04, 3.257], [0.484, 7.693, 2.732], [7.757, 11.588, 0.687], [5.513, 5.411, 7.576], [6.304, 12.752, 8.889], [8.27, 8.502, 11.181], [2.859, 9.381, 10.624], [11.514, 3.396, 8.048], [6.447, 12.86, 4.159], [5.951, 0.659, 2.472], [13.246, 3.56, 6.413], [10.778, 6.85, 2.163], [4.849, 11.963, 13.194], [2.385, 6.508, 11.996], [2.02, 10.53, 7.277], [3.605, 3.631, 2.879], [11.559, 7.027, 12.016], [2.518, 4.697, 13.497], [0.24, 5.722, 6.793], [0.848, 9.004, 4.689], [9.483, 1.785, 5.556], [4.168, 10.672, 2.816], [2.308, 0.199, 2.751], [8.427, 11.685, 8.895], [7.462, 6.024, 4.423], [1.597, 3.587, 4.209], [5.447, 8.382, 0.091], [11.103, 9.955, 8.71], [2.754, 12.826, 12.424], [5.436, 3.808, 11.391], [6.782, 1.208, 9.368], [1.887, 9.636, 0.274], [9.869, 10.483, 0.501], [3.043, 11.919, 5.677], [8.475, 5.474, 13.515], [11.272, 0.03, 0.346], [0.708, 3.625, 10.452], [8.119, 8.14, 7.35], [5.388, 6.88, 9.44], [4.837, 4.242, 13.624], [4.923, 7.179, 2.06], [2.702, 0.247, 6.642], [13.454, 11.152, 11.464], [5.659, 1.479, 11.423], [9.82, 12.501, 3.63], [13.58, 13.515, 11.369], [12.35, 6.581, 8.181], [7.795, 3.037, 6.609]], "Si": [[4.062, 1.482, 3.492], [10.479, 5.049, 0.758], [12.786, 10.341, 4.411], [11.011, 12.018, 1.756], [11.882, 1.74, 1.748], [9.35, 6.547, 11.685], [6.453, 7.014, 6.224], [5.451, 8.905, 3.483], [7.654, 7.213, 9.41], [7.852, 11.487, 2.969], [0.749, 1.872, 2.948], [1.817, 10.779, 12.115], [10.91, 10.728, 6.57], [4.09, 10.152, 0.594]]}}, "structure_relaxed_by_dft": {"cubic_cell_side_angstrom": 13.798, "positions_angstrom": {"Se": [[10.036, 2.716, 1.259], [12.292, 5.199, 13.09], [7.064, 4.268, 4.598], [10.615, 9.114, 5.054], [7.41, 9.797, 3.943], [12.704, 11.727, 5.989], [3.866, 11.098, 8.922], [12.756, 1.046, 3.427], [9.094, 5.686, 9.53], [12.942, 8.526, 8.591], [3.928, 1.6, 5.733], [4.469, 8.025, 5.488], [11.098, 1.397, 6.985], [1.563, 5.206, 9.919], [0.799, 0.174, 9.164], [2.289, 1.589, 10.271], [12.79, 10.832, 2.254], [13.791, 2.338, 0.332], [9.023, 12.137, 6.711], [12.056, 5.793, 3.517], [13.794, 7.197, 2.785], [7.622, 11.8, 0.632], [5.643, 5.336, 7.71], [7.507, 0.513, 9.193], [8.141, 8.532, 11.362], [3.304, 9.419, 10.438], [12.052, 3.115, 8.259], [6.096, 13.09, 4.027], [6.199, 1.352, 2.824], [0.358, 3.58, 7.392], [10.19, 6.442, 2.227], [4.713, 11.766, 13.207], [2.118, 6.522, 11.88], [1.938, 10.854, 7.503], [3.624, 3.985, 2.826], [11.474, 7.278, 12.273], [2.875, 5.063, 13.511], [13.747, 5.687, 6.301], [0.512, 8.62, 4.603], [10.03, 2.338, 5.159], [3.74, 10.39, 2.845], [2.618, 0.459, 2.266], [7.828, 12.029, 8.778], [7.994, 6.409, 5.067], [1.417, 3.736, 3.623], [5.667, 8.463, 0.218], [10.953, 9.738, 8.81], [2.636, 12.672, 12.472], [5.226, 2.99, 11.585], [8.383, 1.205, 11.27], [1.866, 9.345, 0.001], [9.49, 10.336, 0.658], [2.514, 12.02, 5.624], [8.524, 5.198, 13.157], [11.325, 13.386, 0.13], [0.837, 3.289, 11.007], [7.424, 8.692, 7.728], [5.378, 6.465, 9.767], [5.168, 4.768, 13.142], [5.306, 7.149, 2.141], [1.879, 0.513, 5.967], [13.626, 10.818, 11.008], [6.425, 1.218, 12.556], [9.675, 12.711, 3.509], [13.399, 13.168, 11.043], [12.046, 6.505, 7.63], [7.944, 2.891, 6.219]], "Si": [[4.045, 1.819, 3.434], [10.429, 4.885, 0.59], [12.563, 10.086, 4.406], [10.828, 11.843, 1.737], [11.94, 1.45, 1.316], [9.395, 6.625, 11.601], [6.348, 7.128, 6.452], [5.314, 8.924, 3.564], [7.489, 7.316, 9.543], [7.62, 11.835, 2.923], [0.836, 1.879, 2.424], [1.932, 10.607, 11.876], [10.808, 10.676, 6.724], [3.975, 9.952, 0.617]]}}, "run_times": ["a learned potential's quench at 0.5 K/ps in LAMMPS, 4 melts to a run, 4 runs (400 atoms): 3,689 to 3,974 s each on 4 vCPUs (Intel Xeon).", "a learned potential's quench of 6 small cells in LAMMPS (81 atoms): 253 s on 4 vCPUs (AMD EPYC).", "r²SCAN-D3 relaxation, 6 runs (78 to 82 atoms): 225 to 596 s each on 16 vCPUs (AMD EPYC, Intel Xeon).", "r²SCAN-D3 single point, 6 runs (78 to 82 atoms): 9 to 38 s each on 16 vCPUs (AMD EPYC, Intel Xeon).", "HSE06 single point, 6 runs (78 to 82 atoms): 23 to 60 s each on 16 vCPUs (AMD EPYC, Intel Xeon)."]}